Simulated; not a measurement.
{"step": "N2O* → N2* + O*", "face": "Rh(111)", "method": "r²SCAN+rVV10 single points in two plane-wave PAW programs, our DFT code and VASP 6.6.1 (at 600 eV, mostly on its GW or hard potentials, with real-space projectors and from a rough start in RPBE), on a saddle and the minima on its two sides, as rev-vdW-DF2 made them from a learned potential's path. They share the slab of 64 atoms, the k-mesh and the smearing. Both values are without spin, so that they can be compared. rev-vdW-DF2 found no moment at the saddle, though r²SCAN may have a lower, magnetic state. The minima needn't be the lowest states of the reactants and products, and a star marks what is adsorbed. This tests the programs, and says nothing of the functional's own error.", "bonded": {"before": "N to 1 Rh; O to 1 Rh", "top": "N to 1 Rh; O to 1 Rh", "after": "N to 1 Rh; O to 3 Rh"}, "top_above_the_minimum_before_it_eV": {"our DFT code": 0.105, "VASP": 0.097, "difference": "0.008 eV, 7.9% of their mean size"}, "top_above_the_minimum_after_it_eV": {"our DFT code": 2.964, "VASP": 2.953, "difference": "0.011 eV, 0.4% of their mean size"}, "run_times": ["r²SCAN+rVV10 single point on a slab in our DFT code, with a search for lower electronic states, 3 runs (67 atoms): 152 to 200 s each on 16 vCPUs (AMD EPYC)."]}